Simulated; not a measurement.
{"material": "P6₃/mmc TaS₂(0001) on Pbca ZnSb(001)", "family": "metals on semiconductors and insulators", "design": {"substrate": "ZnSb", "film": "TaS2", "fit": 1}, "method": "One abrupt interface between two stoichiometric slabs in vacuum, at 0 K, with the film strained to the substrate. Indices are on the axes of each space group's standard setting. Each crystal was relaxed beforehand in r²SCAN+rVV10 in VASP. The learned potential PET-MAD ranked its faces and endings, and with D3 chose the arrangement, and but for magnetic metals and some other magnets set the film's thinning and inner displacements and each slab's far face, which DFT holds as they are. r²SCAN+rVV10 in our DFT code (PAW, 480 eV, dipole correction) relaxed up to 6 Å on each side of the interface, and the same atoms of each slab alone, for up to three pairs of endings. The values are those of the pair with the highest work of separation less the cost of its two cuts, which is the potential's less what the bare slabs gain in DFT. Band edges are those of the unstrained bulk crystals in HSE06, plus any spin–orbit shift, lined up by the atoms' potentials in each slab's middle, and followed to the interface along any field there. The spin–orbit shifts of ZnSb are from r²SCAN in VASP.", "check_against_measurements": {"summary": "The barriers were compared with published measurements on 249 pairs, whatever face was measured and with a pair's two barriers related by its measured gap, and were 0.45 eV off for electrons and 0.53 for holes (root mean square), with the largest misses on wide gaps. Their differences between two substrates under one metal beat predicting none, though for electrons only narrowly without the gaps of over 5 eV, but those between two metals on one substrate didn't: they were 0.44 eV off against 0.38, though 70% of those measured at 0.2 eV or more had the right sign. The works were compared with those of 62 pairs, mostly from liquid drops on ceramics or glass and then raised by 28% (the median by which the solid metals' calculated surface energies exceed their liquids' measured surface tensions), and were 0.76 J/m² too high on average, most of all on nitrides, SiC and diamond, and their differences were worse than predicting none (1.04 against 0.54 J/m²). The dipole is unchecked. Where two metals' barriers were calculated to differ by 0.65 eV or more, the measured difference was typically a third of that, so a ranking of metals is the calculation's, and may not hold in real contacts. The 25 electron barriers that were calculated at 0.6 eV or less, with 1.5 eV or more for holes, were 0.5 eV too low on average. About a fifth of the library was added after this comparison: most of its magnets, ordered alloys and semimetals, every crystal of over 24 atoms, and those with Pr, Nd or a noble gas. Eleven electron barriers with those metals, seven of them Cr's, were then 0.77 eV off, or 0.43 without Cr on BN, which was 2.2 eV too low. Three more were stopped unfinished.", "properties": {"electron barrier": {"bar": "missed, with an error in a change of substrate of 0.63 eV, against a bar of 0.40 and 1.31 for predicting no change", "least_change_taken_as_resolved": "0.65 eV"}, "hole barrier": {"bar": "missed, with an error in a change of substrate of 0.80 eV, against a bar of 0.40 and 1.71 for predicting no change", "least_change_taken_as_resolved": "0.8 eV"}}, "failed": {"a barrier's change between two metals on one substrate": "an error of 0.44 eV, against a bar of 0.40 and 0.38 for predicting no change", "work of separation": "an error in a change of 1.04 J/m², against a bar of 0.45 and 0.54 for predicting no change"}}, "known_limit": "Against measurements of liquid metals on crystals with a gap, this method's works of separation did worse than predicting no change. They are those of ideal, clean faces, and can be many times the measured ones, above all on diamond, SiC and nitrides.", "warnings": ["Nothing tests how far the two crystals would react in time, or whether this interface could be grown. Other faces, endings or oxygen contents can give very different values."], "caution": "Some of these results are doubtful; see the notes after them.", "substrate": {"formula": "ZnSb", "space_group": "Pbca", "lattice_lengths_A": [6.194, 7.691, 8.097], "face": "(001)", "cells_in_the_ending": 1, "outer_planes_before_relaxing": "Zn₂Sb₂, Zn₂Sb₂ at 2.0 Å", "on_the_relaxed_bare_face": "each element's outermost atom lies at a depth of 0.0 Å for Sb and 0.9 Å for Zn", "hse06_gap_eV": 0.57, "r2scan_rvv10_gap_without_spin_orbit_coupling_eV": 0.43, "spin_orbit_coupling_included": true, "bare_ionisation_energy_eV": 4.56, "bare_electron_affinity_eV": 3.98}, "film": {"formula": "TaS2", "space_group": "P6_3/mmc", "lattice_lengths_A": [3.322, 3.322, 12.152], "face": "(0001)", "cells_in_the_ending": 1, "outer_planes_before_relaxing": "S, Ta at 1.6 Å", "on_the_relaxed_bare_face": "each element's outermost atom lies at a depth of 0.0 Å for S and 1.6 Å for Ta", "note": "The lattice lengths are the unstrained crystal's, and the bare levels the strained film's.", "bare_work_function_eV": 6.13}, "fit": "15 cells of TaS₂(0001) on 3 of ZnSb(001), with [1-210] along [110], in 142.9 Å² and 234 atoms; the film is strained by +0.7% and −1.0% in the plane and +0.0% along its normal", "values": {"electron_barrier_eV": 0.47, "hole_barrier_eV": 0.11, "work_of_separation_J_per_m2": 0.49, "shortest_distance_across_A": 2.33, "interface_dipole_eV": 1.68}, "standard_errors": {}, "definitions": {"electron_barrier_eV": "The substrate's conduction edge less the Fermi level.", "hole_barrier_eV": "The Fermi level less the substrate's valence edge.", "work_of_separation_J_per_m2": "The energy to part the interface into two relaxed slabs, with the film still strained.", "shortest_distance_across_A": "The shortest distance between an atom of the substrate and one of the film.", "interface_dipole_eV": "How far joining raises the film's levels against the substrate's, from where a common vacuum level puts them."}, "search": ["the learned potential PET-MAD, with D3's dispersion, relaxed 32 placings, and has a work of separation of 0.70 J/m² for this one", "ZnSb ends, before relaxing and in one cell of its face, in Zn₂Sb₂, Zn₂Sb₂ at 2.0 Å", "TaS₂ ends, before relaxing and in one cell of its face, in S, Ta at 1.6 Å"], "other_endings": [], "bonding": "shortest distance across 2.33 Å (S–Zn, the film's atom first); contacts within 1.17 times their covalent radii and 0.7 Å of both atoms' shortest: S–Zn 4.2 per nm² at 2.33–2.41 Å, S–Sb 0.7 per nm² at 2.74 Å", "structure": {"cell_A": [[6.194, 7.692, 0.0], [-12.388, 7.692, 0.0], [0.0, 0.0, 48.0]], "symbols": "Zn Zn Sb Sb Sb Sb Zn Zn Zn Zn Sb Sb Sb Sb Zn Zn Zn Zn Sb Sb Sb Sb Zn Zn Zn Zn Sb Sb Sb Sb Zn Zn Zn Zn Sb Sb Sb Sb Zn Zn Zn Zn Sb Sb Sb Sb Zn Zn Zn Zn Sb Sb Sb Sb Zn Zn Zn Zn Sb Sb Sb Sb Zn Zn Zn Zn Sb Sb Sb Sb Zn Zn Zn Zn Sb Sb Sb Sb Zn Zn Zn Zn Sb Sb Sb Sb Zn Zn Zn Zn Sb Sb Sb Sb Zn Zn Zn Zn Sb Sb Sb Sb Zn Zn Zn Zn Sb Sb Sb Sb Zn Zn Zn Zn Sb Sb Sb Sb Zn Zn Zn Zn Sb Sb Sb Sb Zn Zn Zn Zn Sb Sb Sb Sb Zn Zn Zn Zn Sb Sb Sb Sb Zn Zn S Ta S S Ta S S Ta S S Ta S S Ta S S Ta S S Ta S S Ta S S Ta S S Ta S S Ta S S Ta S S Ta S S Ta S S Ta S S Ta S S Ta S S Ta S S Ta S S Ta S S Ta S S Ta S S Ta S S Ta S S Ta S S Ta S S Ta S S Ta S S Ta S S Ta S", "substrate_atoms": 144, "positions_from_the_learned_potential_A": [[-9.09, 6.66, 8.11], [-6.41, 10.51, 8.13], [-2.24, 12.05, 7.17], [-0.87, 8.21, 7.17], [-3.98, 10.93, 9.08], [-5.32, 14.77, 9.08], [-2.47, 8.83, 9.34], [-6.86, 5.0, 9.34], [-5.89, 8.55, 11.18], [-3.4, 12.4, 11.18], [-0.93, 10.92, 11.34], [-8.36, 7.07, 11.34], [-5.31, 12.18, 13.11], [-3.98, 8.33, 13.11], [-6.44, 6.88, 13.24], [-2.86, 10.73, 13.24], [-9.53, 6.88, 15.25], [-5.95, 10.73, 15.25], [-2.22, 12.18, 15.38], [-0.88, 8.33, 15.38], [-3.98, 10.9, 17.16], [-5.31, 14.74, 17.16], [-2.86, 8.5, 17.29], [-6.44, 4.65, 17.29], [-5.95, 8.5, 19.29], [-3.34, 12.35, 19.29], [-0.88, 10.9, 19.43], [-8.41, 7.05, 19.43], [-5.31, 12.18, 21.2], [-3.98, 8.33, 21.2], [-6.44, 6.88, 21.34], [-2.86, 10.73, 21.34], [-9.53, 6.88, 23.34], [-5.95, 10.73, 23.34], [-2.22, 12.18, 23.48], [-0.88, 8.33, 23.48], [-3.98, 10.9, 25.25], [-5.3, 14.73, 25.24], [-2.85, 8.49, 25.41], [-6.45, 4.67, 25.44], [-5.85, 8.69, 27.29], [-3.27, 12.56, 27.18], [-0.96, 11.05, 27.7], [-8.33, 7.19, 27.62], [-5.29, 12.61, 28.98], [-4.03, 8.65, 29.21], [-6.26, 7.1, 29.42], [-3.08, 11.12, 29.48], [3.3, 6.66, 8.11], [-0.22, 2.82, 8.13], [-8.43, 12.05, 7.17], [-7.07, 8.21, 7.17], [2.21, 3.23, 9.08], [0.87, 7.08, 9.08], [-8.66, 8.83, 9.34], [-6.86, 12.69, 9.34], [0.31, 0.86, 11.18], [2.79, 4.7, 11.18], [-7.12, 10.92, 11.34], [4.02, 7.07, 11.34], [0.88, 4.49, 13.11], [-10.17, 8.33, 13.11], [-6.44, 14.58, 13.24], [-9.05, 10.73, 13.24], [2.86, 6.88, 15.25], [0.24, 3.04, 15.25], [-8.41, 12.18, 15.38], [-7.08, 8.33, 15.38], [2.22, 3.21, 17.16], [0.88, 7.05, 17.16], [-9.05, 8.5, 17.29], [-6.44, 12.35, 17.29], [0.24, 0.81, 19.29], [2.86, 4.65, 19.29], [-7.08, 10.9, 19.43], [3.98, 7.05, 19.43], [0.88, 4.49, 21.2], [-10.17, 8.33, 21.2], [-6.44, 14.58, 21.34], [-9.05, 10.73, 21.34], [2.86, 6.88, 23.34], [0.24, 3.04, 23.34], [-8.41, 12.18, 23.48], [-7.08, 8.33, 23.48], [2.2, 3.2, 25.2], [0.89, 7.09, 25.27], [-9.06, 8.51, 25.4], [-6.43, 12.35, 25.37], [0.11, 0.93, 27.17], [3.01, 4.73, 27.17], [-7.08, 10.99, 27.61], [3.98, 7.14, 27.56], [1.24, 4.56, 29.06], [-10.32, 8.53, 29.06], [-6.54, 14.94, 29.46], [-8.95, 10.7, 29.51], [-2.89, 6.66, 8.11], [-0.22, 10.51, 8.13], [-2.24, 4.36, 7.17], [5.32, 8.21, 7.17], [-3.98, 3.23, 9.08], [-5.32, 7.08, 9.08], [3.73, 8.83, 9.34], [-0.66, 5.0, 9.34], [0.31, 8.55, 11.18], [-3.4, 4.7, 11.18], [-0.93, 3.23, 11.34], [-2.17, 7.07, 11.34], [-5.31, 4.49, 13.11], [2.22, 8.33, 13.11], [-0.24, 6.88, 13.24], [-2.86, 3.04, 13.24], [-3.34, 6.88, 15.25], [0.24, 10.73, 15.25], [-2.22, 4.49, 15.38], [-0.88, 0.64, 15.38], [-3.98, 3.21, 17.16], [-5.31, 7.05, 17.16], [3.34, 8.5, 17.29], [-0.24, 4.65, 17.29], [0.24, 8.5, 19.29], [-3.34, 4.65, 19.29], [-0.88, 3.21, 19.43], [-2.22, 7.05, 19.43], [-5.31, 4.49, 21.2], [2.22, 8.33, 21.2], [-0.24, 6.88, 21.34], [-2.86, 3.04, 21.34], [-3.34, 6.88, 23.34], [0.24, 10.73, 23.34], [-2.22, 4.49, 23.48], [-0.88, 0.64, 23.48], [-4.0, 3.24, 25.25], [-5.31, 7.07, 25.26], [3.31, 8.55, 25.38], [-0.23, 4.69, 25.39], [0.04, 8.65, 27.28], [-3.18, 4.76, 27.24], [-0.81, 3.31, 27.62], [-2.2, 7.14, 27.67], [-5.17, 4.73, 29.13], [2.05, 8.55, 29.06], [-0.12, 6.76, 29.36], [-2.89, 3.16, 29.35], [-8.72, 6.34, 40.83], [-4.32, 13.35, 39.27], [-8.72, 6.33, 37.72], [-10.23, 7.53, 34.76], [-4.29, 13.32, 33.21], [-10.21, 7.53, 31.69], [-5.41, 5.82, 40.83], [-7.21, 5.15, 39.27], [-5.42, 5.82, 37.72], [-6.95, 7.02, 34.76], [-7.19, 5.13, 33.2], [-6.89, 7.05, 31.67], [-0.87, 2.23, 40.83], [3.53, 9.25, 39.27], [-0.87, 2.23, 37.72], [-2.36, 3.42, 34.72], [3.58, 9.23, 33.18], [-2.4, 3.44, 31.63], [-9.95, 9.41, 40.83], [0.64, 1.04, 39.27], [-9.96, 9.41, 37.72], [0.9, 2.92, 34.77], [0.66, 1.03, 33.21], [0.93, 2.92, 31.67], [-6.65, 8.9, 40.83], [-8.45, 8.22, 39.27], [-6.66, 8.9, 37.72], [-8.19, 10.1, 34.77], [-8.44, 8.22, 33.21], [-8.17, 10.14, 31.67], [-3.35, 8.39, 40.83], [-5.14, 7.71, 39.27], [-3.35, 8.38, 37.72], [-4.85, 9.59, 34.83], [-5.12, 7.68, 33.3], [-4.87, 9.57, 31.77], [-2.11, 5.31, 40.83], [-3.9, 4.63, 39.27], [-2.11, 5.31, 37.72], [-3.61, 6.49, 34.82], [-3.89, 4.63, 33.24], [-3.63, 6.52, 31.7], [1.19, 4.8, 40.83], [-0.6, 4.12, 39.27], [1.19, 4.79, 37.72], [-0.31, 5.99, 34.75], [-0.58, 4.11, 33.18], [-0.35, 6.08, 31.67], [-7.89, 11.98, 40.83], [2.7, 3.61, 39.27], [-7.89, 11.97, 37.72], [2.99, 5.48, 34.78], [2.69, 3.61, 33.24], [2.98, 5.48, 31.65], [-4.59, 11.46, 40.83], [-6.38, 10.79, 39.27], [-4.59, 11.46, 37.72], [-6.09, 12.68, 34.78], [-6.38, 10.77, 33.27], [-6.09, 12.62, 31.73], [-1.28, 10.95, 40.83], [-3.08, 10.27, 39.27], [-1.29, 10.95, 37.72], [-2.78, 12.16, 34.76], [-3.05, 10.24, 33.28], [-2.78, 12.09, 31.65], [-0.04, 7.87, 40.83], [-1.84, 7.2, 39.27], [-0.05, 7.87, 37.72], [-1.53, 9.08, 34.81], [-1.86, 7.21, 33.26], [-1.57, 9.07, 31.67], [3.26, 7.36, 40.83], [1.46, 6.68, 39.27], [3.26, 7.36, 37.72], [1.77, 8.56, 34.75], [1.49, 6.64, 33.23], [1.76, 8.54, 31.73], [-5.83, 14.54, 40.83], [4.77, 6.17, 39.27], [-5.83, 14.54, 37.72], [5.06, 8.04, 34.73], [4.77, 6.14, 33.22], [5.11, 7.99, 31.6], [-4.17, 2.75, 40.83], [0.23, 9.76, 39.27], [-4.18, 2.74, 37.72], [-5.69, 3.94, 34.76], [0.22, 9.74, 33.22], [-5.67, 3.95, 31.7]], "relaxed_positions_A": [[-9.09, 6.66, 8.11], [-6.41, 10.51, 8.13], [-2.24, 12.05, 7.17], [-0.87, 8.21, 7.17], [-3.98, 10.93, 9.08], [-5.32, 14.77, 9.08], [-2.47, 8.83, 9.34], [-6.86, 5.0, 9.34], [-5.89, 8.55, 11.18], [-3.4, 12.4, 11.18], [-0.93, 10.92, 11.34], [-8.36, 7.07, 11.34], [-5.31, 12.18, 13.11], [-3.98, 8.33, 13.11], [-6.44, 6.88, 13.24], [-2.86, 10.73, 13.24], [-9.53, 6.88, 15.25], [-5.95, 10.73, 15.25], [-2.22, 12.18, 15.38], [-0.88, 8.33, 15.38], [-3.98, 10.9, 17.16], [-5.31, 14.74, 17.16], [-2.86, 8.5, 17.29], [-6.44, 4.65, 17.29], [-5.95, 8.5, 19.29], [-3.34, 12.35, 19.29], [-0.88, 10.9, 19.43], [-8.41, 7.05, 19.43], [-5.31, 12.18, 21.2], [-3.98, 8.33, 21.2], [-6.44, 6.88, 21.34], [-2.86, 10.73, 21.34], [-9.53, 6.88, 23.34], [-5.95, 10.73, 23.34], [-2.22, 12.18, 23.48], [-0.88, 8.33, 23.48], [-3.97, 10.86, 25.23], [-5.32, 14.71, 25.25], [-2.83, 8.47, 25.43], [-6.47, 4.64, 25.46], [-5.82, 8.69, 27.25], [-3.28, 12.53, 27.16], [-0.95, 11.02, 27.71], [-8.32, 7.16, 27.63], [-5.26, 12.58, 28.92], [-4.03, 8.63, 29.16], [-6.23, 7.09, 29.46], [-3.1, 11.08, 29.53], [3.3, 6.66, 8.11], [-0.22, 2.82, 8.13], [-8.43, 12.05, 7.17], [-7.07, 8.21, 7.17], [2.21, 3.23, 9.08], [0.87, 7.08, 9.08], [-8.66, 8.83, 9.34], [-6.86, 12.69, 9.34], [0.31, 0.86, 11.18], [2.79, 4.7, 11.18], [-7.12, 10.92, 11.34], [4.02, 7.07, 11.34], [0.88, 4.49, 13.11], [-10.17, 8.33, 13.11], [-6.44, 14.58, 13.24], [-9.05, 10.73, 13.24], [2.86, 6.88, 15.25], [0.24, 3.04, 15.25], [-8.41, 12.18, 15.38], [-7.08, 8.33, 15.38], [2.22, 3.21, 17.16], [0.88, 7.05, 17.16], [-9.05, 8.5, 17.29], [-6.44, 12.35, 17.29], [0.24, 0.81, 19.29], [2.86, 4.65, 19.29], [-7.08, 10.9, 19.43], [3.98, 7.05, 19.43], [0.88, 4.49, 21.2], [-10.17, 8.33, 21.2], [-6.44, 14.58, 21.34], [-9.05, 10.73, 21.34], [2.86, 6.88, 23.34], [0.24, 3.04, 23.34], [-8.41, 12.18, 23.48], [-7.08, 8.33, 23.48], [2.21, 3.14, 25.18], [0.88, 7.07, 25.28], [-9.02, 8.48, 25.43], [-6.47, 12.34, 25.43], [0.11, 0.91, 27.22], [3.03, 4.76, 27.09], [-7.11, 10.94, 27.63], [4.0, 7.15, 27.57], [1.29, 4.66, 28.99], [-10.29, 8.52, 29.07], [-6.5, 14.86, 29.5], [-8.99, 10.72, 29.59], [-2.89, 6.66, 8.11], [-0.22, 10.51, 8.13], [-2.24, 4.36, 7.17], [5.32, 8.21, 7.17], [-3.98, 3.23, 9.08], [-5.32, 7.08, 9.08], [3.73, 8.83, 9.34], [-0.66, 5.0, 9.34], [0.31, 8.55, 11.18], [-3.4, 4.7, 11.18], [-0.93, 3.23, 11.34], [-2.17, 7.07, 11.34], [-5.31, 4.49, 13.11], [2.22, 8.33, 13.11], [-0.24, 6.88, 13.24], [-2.86, 3.04, 13.24], [-3.34, 6.88, 15.25], [0.24, 10.73, 15.25], [-2.22, 4.49, 15.38], [-0.88, 0.64, 15.38], [-3.98, 3.21, 17.16], [-5.31, 7.05, 17.16], [3.34, 8.5, 17.29], [-0.24, 4.65, 17.29], [0.24, 8.5, 19.29], [-3.34, 4.65, 19.29], [-0.88, 3.21, 19.43], [-2.22, 7.05, 19.43], [-5.31, 4.49, 21.2], [2.22, 8.33, 21.2], [-0.24, 6.88, 21.34], [-2.86, 3.04, 21.34], [-3.34, 6.88, 23.34], [0.24, 10.73, 23.34], [-2.22, 4.49, 23.48], [-0.88, 0.64, 23.48], [-3.98, 3.21, 25.25], [-5.32, 7.03, 25.24], [3.33, 8.53, 25.38], [-0.25, 4.66, 25.42], [0.06, 8.61, 27.31], [-3.16, 4.74, 27.23], [-0.79, 3.31, 27.67], [-2.19, 7.12, 27.68], [-5.14, 4.74, 29.07], [2.07, 8.56, 29.09], [-0.14, 6.75, 29.47], [-2.86, 3.17, 29.45], [-8.75, 6.35, 40.91], [-4.35, 13.36, 39.35], [-8.75, 6.35, 37.8], [-10.25, 7.53, 34.83], [-4.33, 13.32, 33.29], [-10.24, 7.51, 31.75], [-5.44, 5.84, 40.91], [-7.24, 5.16, 39.35], [-5.45, 5.83, 37.8], [-6.97, 7.0, 34.82], [-7.21, 5.11, 33.26], [-6.91, 7.03, 31.71], [-0.9, 2.25, 40.91], [3.5, 9.26, 39.35], [-0.91, 2.24, 37.8], [-2.4, 3.4, 34.76], [3.59, 9.16, 33.26], [-2.43, 3.42, 31.72], [-9.99, 9.43, 40.91], [0.61, 1.06, 39.35], [-9.99, 9.42, 37.8], [0.88, 2.89, 34.85], [0.61, 1.02, 33.28], [0.89, 2.88, 31.7], [-6.68, 8.91, 40.91], [-8.48, 8.24, 39.35], [-6.69, 8.91, 37.8], [-8.24, 10.08, 34.83], [-8.47, 8.18, 33.28], [-8.19, 10.13, 31.75], [-3.38, 8.4, 40.91], [-5.17, 7.72, 39.35], [-3.38, 8.4, 37.8], [-4.87, 9.57, 34.91], [-5.13, 7.67, 33.35], [-4.93, 9.58, 31.83], [-2.14, 5.33, 40.91], [-3.93, 4.65, 39.35], [-2.14, 5.32, 37.8], [-3.65, 6.48, 34.91], [-3.96, 4.65, 33.33], [-3.64, 6.49, 31.76], [1.16, 4.81, 40.91], [-0.63, 4.13, 39.35], [1.16, 4.81, 37.8], [-0.35, 5.98, 34.8], [-0.56, 4.06, 33.26], [-0.38, 6.06, 31.76], [-7.92, 11.99, 40.91], [2.67, 3.62, 39.35], [-7.93, 11.99, 37.8], [2.98, 5.46, 34.88], [2.63, 3.62, 33.31], [2.98, 5.46, 31.72], [-4.62, 11.48, 40.91], [-6.41, 10.8, 39.35], [-4.62, 11.47, 37.8], [-6.11, 12.67, 34.89], [-6.39, 10.75, 33.4], [-6.16, 12.6, 31.83], [-1.31, 10.97, 40.91], [-3.11, 10.29, 39.35], [-1.32, 10.96, 37.8], [-2.81, 12.13, 34.8], [-3.07, 10.2, 33.32], [-2.82, 12.08, 31.7], [-0.08, 7.89, 40.91], [-1.87, 7.21, 39.35], [-0.08, 7.88, 37.8], [-1.57, 9.07, 34.89], [-1.91, 7.2, 33.35], [-1.59, 9.04, 31.72], [3.23, 7.38, 40.91], [1.43, 6.7, 39.35], [3.22, 7.37, 37.8], [1.75, 8.56, 34.82], [1.5, 6.61, 33.31], [1.72, 8.53, 31.8], [-5.86, 14.56, 40.91], [4.74, 6.19, 39.35], [-5.86, 14.55, 37.8], [5.04, 8.03, 34.84], [4.74, 6.16, 33.32], [5.09, 7.97, 31.63], [-4.21, 2.76, 40.91], [0.19, 9.77, 39.35], [-4.21, 2.76, 37.8], [-5.72, 3.93, 34.85], [0.17, 9.74, 33.3], [-5.71, 3.91, 31.75]], "largest_force_eV_per_A": 0.064}, "notes_on_the_results": {"warnings": ["The comparison with measurements had no search of the whole zone, and took every spin–orbit shift from r²SCAN, so it doesn't test how the edges of ZnSb are found here."]}, "run_times": ["structure search with the learned potential PET-MAD and D3 (234 atoms): 387 s on 16 vCPUs (AMD EPYC).", "r²SCAN+rVV10 potentials and edges of a bulk crystal in our DFT code (16 atoms): 7 s on 16 vCPUs (AMD EPYC).", "HSE06 band edges of a bulk crystal in our DFT code (16 atoms): 23 s on 16 vCPUs (AMD EPYC).", "r²SCAN+rVV10 relaxation of a slab in our DFT code, 3 runs (90 to 234 atoms): 79 to 1,620 s each on 16 vCPUs (AMD EPYC, Intel Xeon).", "r²SCAN+rVV10 single point of a slab in our DFT code (234 atoms): 362 s on 60 vCPUs (Intel Xeon).", "r²SCAN+rVV10 single point of a slab in our DFT code, 2 runs (90 to 144 atoms): 41 to 195 s each on 16 vCPUs (AMD EPYC).", "HSE06 band edges of ZnSb, at listed points and over the zone, in our DFT code (16 atoms): 21 s on 16 vCPUs (AMD EPYC)."]}